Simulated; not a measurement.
{"step": "cyclo[CH2CH2CH2CH2CH]* → cyclo[CH2CH2CH2CHCH]* + H*", "face": "β-Mo₂N(001)", "method": "r²SCAN+rVV10 single points in two plane-wave PAW programs, our DFT code and VASP 6.6.1 (at 600 eV, mostly on its GW or hard potentials, with real-space projectors and from a rough start in RPBE), on a saddle and the minima on its two sides, as rev-vdW-DF2 made them from a learned potential's path. They share the slab of 108 atoms, the k-mesh and the smearing. Both values are without spin, so that they can be compared. rev-vdW-DF2 found no moment at the saddle, though r²SCAN may have a lower, magnetic state. The minima needn't be the lowest states of the reactants and products, and a star marks what is adsorbed. This tests the programs, and says nothing of the functional's own error.", "bonded": {"before": "C to 2 Mo; H to 1 Mo (×2); C to 1 Mo", "top": "C to 2 Mo; H to 1 Mo (×2); C to 1 Mo", "after": "C to 2 Mo; H to 1 Mo; C to 1 Mo; H to 4 Mo"}, "top_above_the_minimum_before_it_eV": {"our DFT code": 0.245, "VASP": 0.243, "difference": "0.002 eV, 0.8% of their mean size"}, "top_above_the_minimum_after_it_eV": {"our DFT code": 0.798, "VASP": 0.798, "difference": "0.000 eV, 0.0% of their mean size"}, "run_times": ["r²SCAN+rVV10 single point on a slab in our DFT code, with a search for lower electronic states, 3 runs (122 atoms): 198 to 374 s each on 16 vCPUs (AMD EPYC)."]}